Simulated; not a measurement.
{"formula": "K2MgPd2O6", "space_group": "C2/m", "property": "orbital make-up of the electronic states", "method": {"name": "r²SCAN, with Löwdin's projections of the states", "program": "our DFT code", "known_error": "In our tests on 61 crystals, our DFT code and VASP agreed within 0.05 eV on a centre and 1 point on a share nine times in ten, but another choice of orbitals often changes a share by 10 to 60% of itself, and typically moves a centre by 0.1 eV, or by 0.3 for an early metal's d and 0.7 for a metal's p."}, "notes": ["Our DFT code projects the states on free atoms' orbitals, made orthogonal by Löwdin's method, and our own script averages over energy, so counts and shares are approximate.", "A shell's centre is the mean energy of the middle 80% of its filled states, over all its element's atoms, and its marks are the means around their 10% and 90% points. Its count includes its share of the bonds, so a formally empty shell has one too.", "What a shell has below the lowest energy that is counted, as in the 2s bands of N, O and F, is left out, so its count can be short.", "Energies are from the valence-band top, and states are counted down to −12 eV, or −17 for K 3p. A shell may have gaps between its marks, so its centre is a mean and needn't be a level. Weight in a distant band can pull a mark far out, and the centre too.", "The shares of the highest filled and the lowest empty state are means over any states that are degenerate with them. Those within 0.3 eV can differ, since a flatter band nearby can outweigh that state.", "The rest of the states lies in shells that aren't named, such as most elements' outer s, or in no orbital, as between the atoms. Most metals' empty p shells aren't projected on, so their neighbours' counts and shares take in part of that weight.", "The remaining notes are on the crystal's structure and ground state.", "In our tests on compounds of Rh, Ir, Pd, Pt or Au with oxygen or a halogen, the gap in r²SCAN was typically 30 to 50% narrower than HSE06's, which may itself be too wide."], "structure": {"cell": {"a": 5.273, "b": 9.204, "c": 6.347, "beta": 105.85}, "sites": [["K", "4g", 0, 0.1651, 0], ["Mg", "2c", 0, 0, 0.5], ["Pd", "4h", 0, 0.334, 0.5], ["O", "4i", 0.2858, 0, 0.3299], ["O", "8j", 0.2253, 0.1716, 0.6689]], "relaxed_in": "r²SCAN", "starting_structure": "a guess, made by putting other elements into another crystal's structure, and relaxing or resizing it with learned potentials"}, "values": {"filled_shells": {"K 3p": {"electrons_per_atom": 5.9, "centre_eV": -12.52, "lower_mark_eV": -13.1, "upper_mark_eV": -12.1}, "Pd 4d": {"electrons_per_atom": 7.9, "centre_eV": -3.4, "lower_mark_eV": -5.6, "upper_mark_eV": -0.5}, "O 2p": {"electrons_per_atom": 5.0, "centre_eV": -2.51, "lower_mark_eV": -5.2, "upper_mark_eV": -0.5}}, "shares_within_0.3_eV_of_the_valence_band_top_percent": {"O 2p": 63, "Pd 4d": 34, "the rest": 3}, "shares_within_0.3_eV_of_the_conduction_band_bottom_percent": {"Pd 4d": 45, "O 2p": 44, "the rest": 11}, "shares_of_the_highest_filled_state_percent": {"O 2p": 67, "Pd 4d": 30, "the rest": 2}, "shares_of_the_lowest_empty_state_percent": {"Pd 4d": 46, "O 2p": 41, "the rest": 12}}, "ground_state": {"method": "r²SCAN", "program": "our DFT code", "energy_above_hull_meV_per_atom": 0, "magnetic_order": "none"}, "notes_on_the_results": {"notes": ["The highest energy at which K 3p holds most of the states is −12.06 eV, and the next band begins 6.15 eV above that."]}, "run_times": {"this_property": ["Our DFT code, r²SCAN single point with density of states (11 atoms, 144 k-points, 1,521-point k-mesh for the density of states): 30 s on 16 vCPUs (Intel Xeon)."]}}